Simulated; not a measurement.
{"reaction": "Ni(acac)2 + Al(CH3)2Cl → Ni(acac)Cl + Al(acac)(CH3)2", "what": "Exchange of ligands in the gas: acac on Ni changes places with Cl on the Al of Al(CH3)2Cl.", "abbreviations": {"acac": "acetylacetonate, C5H7O2"}, "about": "One reaction of two uncharged molecules in the gas. The first is a precursor for atomic layer or chemical vapour deposition, a fragment of one or the product of its earlier exchanges, and the other a co-reactant, etchant, by-product or radical that it may meet. Such reactions run where doses overlap, and are only analogues of those on a surface. The reaction was listed by rule, so the same pair may react faster in another way, and its molecules may never have been made. Each is taken as a monomer, though some, such as BH3 and many of Al's, dimerise. Formulas show which atoms are joined, and no multiple bonds.", "method": {"program": "PySCF 2.15.1, in Gaussian basis sets with density fitting. Elements beyond Kr have scalar-relativistic core potentials, and lighter ones no relativity.", "search": "The learned potential OrbMol-v2 searched each molecule's shapes, conformers and spins. It sought the path from random guesses with the bonds half made, and by drawing the free molecules together, and followed each saddle down on both sides. Isomers of one complex are taken to interconvert freely.", "structures": "The lowest few forms of each molecule and the lowest path's saddles were relaxed in ωB97X-D3(BJ), in def2-TZVP with def2-SVP on C and H. So were that path's intermediates, and the reactants' complex and the deepest one where the potential binds them by over 34 kJ/mol, in one whole spin. That functional also gave the harmonic vibrations (by finite differences), the dipoles, the Mayer bond orders and the Hirshfeld charges, whose free atoms are spherical, spin-restricted Hartree–Fock ones.", "energies": "Single points on those structures in def2-TZVPD, with no counterpoise correction. ωB97M-V is the main method, and each molecule has the spin that is lowest in it. Open shells are unrestricted, and so is a singlet saddle, pair's complex or molecule with a partly filled d shell, where ωB97X-D3(BJ) finds that lower. Those states were tested for stability only in that functional, from which the others start. The d⁰ molecules of Cr, Ru and Os were tested too, unless a doubt says otherwise, but are taken as open shells only where all four functionals prefer that by 8 kJ/mol or more, since exact exchange favours it. Other singlet molecules are restricted and untested. r²SCAN has no exact exchange, and usually puts barriers too low. Spin–orbit coupling is left out, but for the levels of free O, OH and halogen atoms, which are from separate first-order PBE0 runs in our DFT code.", "thermal_terms": "Ideal gases at 1 bar, of rigid rotors with unscaled harmonic vibrations, each in one conformer. The entropy of modes under about 100 cm⁻¹ is damped by Grimme's formula. All the methods share these terms.", "rates": "Transition-state theory from the free reactants over each saddle, with Eckart's tunnelling. That is in series with their meeting, as hard spheres 5 Å across, and with the products' parting, by detailed balance with such a meeting (or for a single product, with its falling apart at kT/h). They're forward rates, in the limit of high pressure, with any complex in a steady state. An error of 10 kJ/mol changes one eightfold at 300 °C. The shared entropies' error can be tenfold too, and isn't in the spread."}, "known_errors": ["Against measurements on small molecules, ωB97M-V missed three of our five marks. Its reaction enthalpies are off by 7 kJ/mol on average (8%) in 27 cases with no transition metal, which passed, and by 20 (24%) in 14 with one, which missed. Its 16 rates of abstraction are off threefold on average, which passed. Its 12 other rates are off twentyfold, and their changes between like cases by 106%, which missed. The worst are its only two of transition metals: Ti(NMe2)4 with NH3 is ten million times too slow, for no known reason, and Fe(CO)4 with H2, which changes spin, 20,000 times too fast. Its 20 activation energies are off by 7 kJ/mol (42%), which missed. In that order CCSD(T), which lacks that Ti case, is off by 6%, 16%, elevenfold, eightfold and 21%. Four more cases have no calculated rate. Nearly all the rates are of silanes and germanes, and none is of Mo, W, Ru, Rh or Ir, nor of an exchange between centres, a silylation, an addition to an oxo or a transfer of O.", "In 47 random cases with a rate, most of them small, a separate search from other random starts gave one over ten times higher in 1 (2%), by 300,000 times, and over ten times lower in 2.", "DFT refines only the potential's lowest saddle for a stage, unless that fails. "], "molecules": {"Ni(acac)2": {"spin": "triplet", "other_spins_over_it_kJ_mol": {"singlet": {"ωB97M-V": 2.5, "PW6B95-D3(BJ)": -3.7, "PBE0-D3(BJ)": 3.9, "r²SCAN-D4": -16.6}}, "reacting_bonds": ["Ni–O 1.93 Å, order 0.53; summed over that group's 2 donor atoms, 1.03"], "charges_e": ["Ni +0.42"], "dipole_D": 0.79, "symmetry_number": 2}, "Al(CH3)2Cl": {"spin": "singlet", "reacting_bonds": ["Al–Cl 2.11 Å, order 1.14"], "charges_e": ["Al +0.58"], "dipole_D": 2.18, "symmetry_number": 2}, "Ni(acac)Cl": {"spin": "triplet", "other_spins_over_it_kJ_mol": {"singlet, as one determinant that mixes spins (⟨S²⟩ is 0.71 in ωB97M-V), so the pure spin's gap can be twice this": {"ωB97M-V": 40.6, "PW6B95-D3(BJ)": 33.9, "PBE0-D3(BJ)": 38.5, "r²SCAN-D4": 34.6}}, "reacting_bonds": ["Ni–Cl 2.12 Å, order 1.01"], "charges_e": ["Ni +0.41"], "dipole_D": 6.18, "symmetry_number": 1}, "Al(acac)(CH3)2": {"spin": "singlet", "reacting_bonds": ["Al–O 1.85 Å, order 0.67; summed over that group's 2 donor atoms, 1.34"], "charges_e": ["Al +0.50"], "dipole_D": 4.59, "symmetry_number": 2}}, "reaction_enthalpy_at_298_K_kJ_mol": {"ωB97M-V": -65.4, "PW6B95-D3(BJ)": -67.7, "PBE0-D3(BJ)": -64.6, "r²SCAN-D4": -65.1, "range": "3.1 kJ/mol, 5% of their mean size", "signs": "agree"}, "of_which_zero_point_kJ_mol": 1.7, "reaction_entropy_at_298_K_J_mol_K": -4.8, "ωB97M-V_reaction_free_energy_at_1_bar_kJ_mol": {"100 °C": -63.8, "200 °C": -63.8, "300 °C": -63.8, "400 °C": -63.8}, "paths": [{"whole_spin": "triplet", "tries": 192, "path": "The lowest found. A lower one may exist.", "stages": [{"no_barrier": "On the potential the free reactants can fall together into an intermediate with both the old and the new bonds with no barrier. ωB97X-D3(BJ) single points at 20 places on that approach, from +6 to -169 kJ/mol over those molecules in their lowest spins, show none over 4 kJ/mol, though one between two of them wouldn't show, and that functional and basis tend to bind more than ωB97M-V does."}, {"saddle_between": "an intermediate with both the old and the new bonds and the products' complex, by descents on the potential, whose saddle is like this one", "imaginary_mode_cm-1": "98i", "enthalpy_over_the_free_reactants_at_298_K_kJ_mol": {"ωB97M-V": -93.7, "PW6B95-D3(BJ)": -93.1, "PBE0-D3(BJ)": -80.7, "r²SCAN-D4": -87.2, "range": "13.0 kJ/mol, 15% of their mean size", "signs": "agree"}, "of_which_zero_point_kJ_mol": 8.1, "entropy_at_298_K_J_mol_K": -231.6, "parting": ["Ni–O 1.98 Å, order 0.47; summed over that group's 2 donor atoms, 0.76", "Al–Cl 2.51 Å, order 0.51"], "forming": ["Ni–Cl 2.32 Å, order 0.58", "Al–O 1.89 Å, order 0.52"], "other_bonds_between_the_two": ["O–Al 2.17 Å, order 0.29"], "charge_on_the_first_reactants_atoms_e": 0.29, "spin_on_them": 1.92, "structure_Å": "Ni 0.00 0.00 0.00; C -2.83 2.87 1.29; H -3.46 2.94 2.19; H -2.18 3.75 1.22; H -3.46 2.85 0.40; C -1.96 1.63 1.29; O -1.09 1.58 0.37; C -2.21 0.62 2.26; H -3.04 0.79 2.94; C -1.49 -0.56 2.42; C -1.94 -1.58 3.43; H -1.10 -1.84 4.09; H -2.24 -2.50 2.90; H -2.79 -1.22 4.03; O -0.44 -0.87 1.73; C 2.37 1.13 -3.38; H 1.93 2.14 -3.38; H 3.47 1.19 -3.45; H 2.01 0.59 -4.27; C 1.93 0.38 -2.15; O 0.91 0.81 -1.56; C 2.70 -0.78 -1.77; H 3.57 -1.00 -2.39; C 2.43 -1.63 -0.73; C 3.30 -2.82 -0.45; H 2.70 -3.74 -0.58; H 4.17 -2.86 -1.11; H 3.62 -2.80 0.60; O 1.44 -1.45 0.11; Al 0.22 -2.72 0.81; C 0.16 -4.31 -0.37; H 0.34 -4.07 -1.43; H -0.85 -4.75 -0.32; H 0.87 -5.10 -0.05; C 0.77 -3.38 2.59; H 1.07 -2.59 3.31; H 1.63 -4.06 2.46; H -0.02 -3.98 3.08; Cl -1.44 -1.66 -0.74"}], "lowest_complexes_found": [{"what": "an intermediate with both the old and the new bonds", "enthalpy_over_the_free_reactants_at_298_K_kJ_mol": {"ωB97M-V": -155.2, "PW6B95-D3(BJ)": -149.0, "PBE0-D3(BJ)": -146.5, "r²SCAN-D4": -153.5, "range": "8.7 kJ/mol, 6% of their mean size", "signs": "agree"}, "entropy_at_298_K_J_mol_K": -195.1, "parting": ["Ni–O 2.00 Å, order 0.44; summed over that group's 2 donor atoms, 0.69", "Al–Cl 2.24 Å, order 0.75"], "forming": ["Ni–Cl 2.42 Å, order 0.44", "Al–O 1.88 Å, order 0.55"], "charge_on_the_first_reactants_atoms_e": 0.16, "spin_on_them": 1.95}, {"what": "the products' complex", "enthalpy_over_the_free_reactants_at_298_K_kJ_mol": {"ωB97M-V": -152.4, "PW6B95-D3(BJ)": -143.6, "PBE0-D3(BJ)": -137.1, "r²SCAN-D4": -142.4, "range": "15.3 kJ/mol, 11% of their mean size", "signs": "agree"}, "entropy_at_298_K_J_mol_K": -209.6, "parting": ["Ni–O 1.99 Å, order 0.45; summed over that group's 2 donor atoms, 0.72", "Al–Cl 3.80 Å, order 0.07"], "forming": ["Ni–Cl 2.24 Å, order 0.74", "Al–O 1.86 Å, order 0.57"], "other_bonds_between_the_two": ["O–Al 1.86 Å, order 0.57"], "charge_on_the_first_reactants_atoms_e": 0.38, "spin_on_them": 1.89}, {"what": "the reactants' complex", "enthalpy_over_the_free_reactants_at_298_K_kJ_mol": {"ωB97M-V": -131.1, "PW6B95-D3(BJ)": -126.9, "PBE0-D3(BJ)": -123.6, "r²SCAN-D4": -132.0, "range": "8.4 kJ/mol, 7% of their mean size", "signs": "agree"}, "entropy_at_298_K_J_mol_K": -194.8, "parting": ["Ni–O 2.00 Å, order 0.45; summed over that group's 2 donor atoms, 0.73", "Al–Cl 2.15 Å, order 1.06"], "forming": ["Ni–Cl 4.45 Å, order 0.00", "Al–O 1.86 Å, order 0.54"], "other_bonds_between_the_two": ["Ni–C 2.40 Å, order 0.28"], "charge_on_the_first_reactants_atoms_e": 0.23, "spin_on_them": 1.95}]}], "rates": {"°C": [100, 200, 300, 400], "log10_rate_constant_cm3_per_molecule_and_s": {"ωB97M-V": [-9.6, -9.5, -9.7, -10.5], "PW6B95-D3(BJ)": [-9.6, -9.5, -9.8, -10.5], "PBE0-D3(BJ)": [-9.6, -9.7, -10.6, -11.5], "r²SCAN-D4": [-9.6, -9.6, -10.1, -11.0], "range": [0.0, 0.2, 0.9, 1.0]}, "ωB97M-V_log10_chance_per_collision": [0.0, 0.0, -0.3, -1.1], "ωB97M-V_limited_at_300_°C_by": "the reactants' meeting, so this is only a ceiling, and the need to line up can make the real rate far lower", "ωB97M-V_tunnelling_factor_at_the_highest_saddle": [1.0, 1.0, 1.0, 1.0]}, "doubts": ["Some of these results are doubtful; see the notes after them."], "notes_on_the_results": {"doubts": ["Ni(acac)2 is lower as a singlet in PW6B95-D3(BJ) (4 kJ/mol) and r²SCAN-D4 (17 kJ/mol), but every method's values are for the triplet.", "Its highest saddle lies below the free reactants in electronic energy, where transition-state theory overstates the rate."]}, "run_times": ["search over shapes, conformers and spins, with the learned potential OrbMol-v2 (29 atoms): 203 s on 16 vCPUs (AMD EPYC).", "ωB97X-D3(BJ) relaxations and vibrations, and single points in four functionals, in PySCF (29 atoms): 9,470 s on 16 vCPUs (AMD EPYC).", "search over shapes, conformers and spins, with the learned potential OrbMol-v2, 3 runs (10 to 23 atoms): 28 to 80 s each on 4 vCPUs (AMD EPYC).", "ωB97X-D3(BJ) relaxations and vibrations, and single points in four functionals, in PySCF (10 atoms): 141 s on 4 vCPUs (AMD EPYC).", "ωB97X-D3(BJ) relaxations and vibrations, and single points in four functionals, in PySCF, 2 runs (16 to 23 atoms): 1,598 to 6,418 s each on 8 vCPUs (AMD EPYC).", "search for a reaction's path, with the learned potential OrbMol-v2, 2 runs (39 atoms): 2,198 to 2,340 s each on 16 vCPUs (AMD EPYC, Intel Xeon).", "ωB97X-D3(BJ) single points along a path, in PySCF (39 atoms): 12,291 s on 32 vCPUs (AMD EPYC).", "ωB97X-D3(BJ) saddle search and vibrations, and single points in four functionals, in PySCF (39 atoms): 23,429 s on 32 vCPUs (AMD EPYC).", "ωB97X-D3(BJ) relaxation of a complex, its vibrations, and single points in four functionals, in PySCF, 3 runs (39 atoms): 19,296 to 26,187 s each on 32 vCPUs (AMD EPYC)."]}